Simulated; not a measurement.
{"series": "The wires of Ni2Si (δ phase) along [001]", "what_changes": "the diameter, and with it the cross-section's shape and any surplus element", "about": "These values are gathered from the members' own records, and the series may have further members that aren't given here. A pair of members is compared in the methods that have both. The methods disagree on it if two put it in opposite orders, each by more than any stated margin, and it's otherwise too close to tell if one is within that margin. Signs are counted likewise. A percentage is null where the mean size is within the margin. Agreement between methods doesn't show that they're right.", "quantities": [{"quantity": "the ballistic conductance per area along [001], in 1/(fΩ m²)", "methods_and_checks": ["Plane-wave DFT in VASP, for perfect, free-standing cuts through the crystal, relaxed in r²SCAN in their shortest repeat, and scaled to each other method's lattice. Sizes are nominal. The ballistic conductance counts the open channels at 300 K, and isn't a resistivity. It hasn't been checked against measurements."], "members": [{"member": "0.48 nm, of Ni8Si4", "note": "It has moments in r²SCAN, unlike the bulk in these runs. r²SCAN tends to overestimate a metal's moments, so they may be too large or spurious. The methods differ by over half on the largest moment, which is part of their spread. Its moments gain only 17 meV, on few k-points, and weren't checked on denser ones, which removed some such gains in other wires.", "r²SCAN": 0.936, "PBEsol": 0.919, "RPBE": 0.89}, {"member": "0.64 nm, of Ni14Si7", "note": "It has moments in r²SCAN, unlike the bulk in these runs. r²SCAN tends to overestimate a metal's moments, so they may be too large or spurious. The methods differ by over half on the largest moment, which is part of their spread. In r²SCAN two starts ended in different states of the spins, and this is the lowest that we found. In RPBE the conductance changes by over half within 0.1 eV of the chemical potential, so a small error in the levels would move it much.", "r²SCAN": 0.527, "PBEsol": 0.573, "RPBE": 0.51}, {"member": "0.76 nm, of Ni20Si10", "note": "It has moments in r²SCAN, unlike the bulk in these runs. r²SCAN tends to overestimate a metal's moments, so they may be too large or spurious.", "r²SCAN": 0.378, "PBEsol": 0.416, "RPBE": 0.381}], "agreement": {"margin": 0.02, "all methods": {"on_each_member's_sign": {"agree": 3, "disagree": 0}, "on_each_pair's_order": {"agree": 3, "disagree": 0}}, "PBEsol against r²SCAN": {"on_each_member's_sign": {"agree": 3, "disagree": 0}, "on_each_pair's_order": {"agree": 3, "disagree": 0}, "mean_difference": 0.0223, "mean_absolute_difference_as_percent_of_the_mean_size": 5.5, "mean_absolute_difference_in_changes_between_members_as_percent_of_their_mean_size": 11.3}, "RPBE against r²SCAN": {"on_each_member's_sign": {"agree": 3, "disagree": 0}, "on_each_pair's_order": {"agree": 3, "disagree": 0}, "mean_difference": -0.02, "mean_absolute_difference_as_percent_of_the_mean_size": 3.6, "mean_absolute_difference_in_changes_between_members_as_percent_of_their_mean_size": 8.8}}}, {"quantity": "the excess energy over the bulk and any surplus element, for the nominal surface, in J/m²", "methods_and_checks": ["Plane-wave DFT in VASP, for perfect, free-standing cuts through the crystal, relaxed in r²SCAN in their shortest repeat, and scaled to each other method's lattice. Sizes are nominal. The ballistic conductance counts the open channels at 300 K, and isn't a resistivity. It hasn't been checked against measurements."], "members": [{"member": "0.48 nm, of Ni8Si4", "note": "It has moments in r²SCAN, unlike the bulk in these runs. r²SCAN tends to overestimate a metal's moments, so they may be too large or spurious. The methods differ by over half on the largest moment, which is part of their spread. Its moments gain only 17 meV, on few k-points, and weren't checked on denser ones, which removed some such gains in other wires.", "r²SCAN": 2.37, "PBEsol": 2.49, "RPBE": 1.85}, {"member": "0.64 nm, of Ni14Si7", "note": "It has moments in r²SCAN, unlike the bulk in these runs. r²SCAN tends to overestimate a metal's moments, so they may be too large or spurious. The methods differ by over half on the largest moment, which is part of their spread. In r²SCAN two starts ended in different states of the spins, and this is the lowest that we found. In RPBE the conductance changes by over half within 0.1 eV of the chemical potential, so a small error in the levels would move it much.", "r²SCAN": 2.37, "PBEsol": 2.49, "RPBE": 1.87}, {"member": "0.76 nm, of Ni20Si10", "note": "It has moments in r²SCAN, unlike the bulk in these runs. r²SCAN tends to overestimate a metal's moments, so they may be too large or spurious.", "r²SCAN": 2.29, "PBEsol": 2.41, "RPBE": 1.81}], "agreement": {"margin": 0.03, "all methods": {"on_each_member's_sign": {"agree": 3, "disagree": 0}, "on_each_pair's_order": {"agree": 2, "disagree": 0, "too_close_to_tell": 1}}, "PBEsol against r²SCAN": {"on_each_member's_sign": {"agree": 3, "disagree": 0}, "on_each_pair's_order": {"agree": 2, "disagree": 0, "too_close_to_tell": 1}, "mean_difference": 0.12, "mean_absolute_difference_as_percent_of_the_mean_size": 5.1, "mean_absolute_difference_in_changes_between_members_as_percent_of_their_mean_size": 0.0}, "RPBE against r²SCAN": {"on_each_member's_sign": {"agree": 3, "disagree": 0}, "on_each_pair's_order": {"agree": 2, "disagree": 0, "too_close_to_tell": 1}, "mean_difference": -0.5, "mean_absolute_difference_as_percent_of_the_mean_size": 21.3, "mean_absolute_difference_in_changes_between_members_as_percent_of_their_mean_size": 50.0}}}]}